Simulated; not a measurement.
{"formula": "Li2MnGeSe4", "space_group": "Pc", "property": "orbital make-up of the electronic states", "method": {"name": "r²SCAN, with Löwdin's projections of the states", "program": "our DFT code", "known_error": "In our tests on 61 crystals, our DFT code and VASP agreed within 0.05 eV on a centre and 1 point on a share nine times in ten, but another choice of orbitals often changes a share by 10 to 60% of itself, and typically moves a centre by 0.1 eV, or by 0.3 for an early metal's d and 0.7 for a metal's p."}, "notes": ["Our DFT code projects the states on free atoms' orbitals, made orthogonal by Löwdin's method, and our own script averages over energy, so counts and shares are approximate.", "A shell's centre is the mean energy of the middle 80% of its filled states, over all its element's atoms, and its marks are the means around their 10% and 90% points. Its count includes its share of the bonds, so a formally empty shell has one too.", "Energies are from the valence-band top, and states are counted down to −12 eV, or −17 for Ge 4s, Ge 4p and Se 4p. A shell may have gaps between its marks, so its centre is a mean and needn't be a level. Weight in a distant band can pull a mark far out, and the centre too.", "The shares of the highest filled and the lowest empty state are means over any states that are degenerate with them. Those within 0.3 eV can differ, since a flatter band nearby can outweigh that state.", "The rest of the states lies in shells that aren't named, such as most elements' outer s, or in no orbital, as between the atoms. Most metals' empty p shells aren't projected on, so their neighbours' counts and shares take in part of that weight.", "These states are calculated without spin–orbit coupling, which would split Se 4p.", "The remaining notes are on the crystal's structure and ground state.", "r²SCAN can choose the wrong magnetic order, or give one to a crystal that really has none."], "caution": "The crystal's structure or ground state is in some doubt; see the notes after the results.", "structure": {"cell": {"a": 6.658, "b": 7.01, "c": 10.612, "beta": 128.58}, "sites": [["Li", "2a", 0, 0.1527, 0], ["Li", "2a", 0.2495, 0.3255, 0.7569], ["Mn", "2a", 0.7392, 0.3226, 0.2474], ["Ge", "2a", 0.4936, 0.1763, 0.5008], ["Se", "2a", 0.1395, 0.186, 0.5023], ["Se", "2a", 0.3746, 0.3284, 0.2641], ["Se", "2a", 0.6138, 0.1411, 0.0013], ["Se", "2a", 0.8453, 0.3323, 0.7354]], "relaxed_in": "r²SCAN", "starting_structure": "a guess, made by putting other elements into another crystal's structure, and relaxing or resizing it with learned potentials"}, "values": {"filled_shells": {"Mn 3d": {"electrons_per_atom": 5.3, "centre_eV": -2.39, "lower_mark_eV": -3.5, "upper_mark_eV": -0.5}, "Ge 4s": {"electrons_per_atom": 1.3, "centre_eV": -9.34, "lower_mark_eV": -13.5, "upper_mark_eV": -7.2}, "Ge 4p": {"electrons_per_atom": 2.2, "centre_eV": null, "lower_mark_eV": null, "upper_mark_eV": -2.3}, "Se 4p": {"electrons_per_atom": 4.8, "centre_eV": -2.0, "lower_mark_eV": -4.3, "upper_mark_eV": -0.5}}, "shares_within_0.3_eV_of_the_valence_band_top_percent": {"Se 4p": 76, "Mn 3d": 20, "Ge 4p": 1, "the rest": 3}, "shares_within_0.3_eV_of_the_conduction_band_bottom_percent": {"Se 4p": 41, "Mn 3d": 23, "Ge 4s": 23, "Ge 4p": 1, "the rest": 11}, "shares_of_the_highest_filled_state_percent": {"Se 4p": 78, "Mn 3d": 19, "the rest": 3}, "shares_of_the_lowest_empty_state_percent": {"Se 4p": 41, "Mn 3d": 22, "Ge 4s": 21, "Ge 4p": 4, "the rest": 12}}, "ground_state": {"method": "r²SCAN", "program": "our DFT code", "energy_above_hull_meV_per_atom": 0, "magnetic_order": "antiferromagnetic"}, "notes_on_the_results": {"notes": ["Part of Ge 4p lies far down, among the s bands, which pull its lower mark down to −12.3 eV, and can pull its centre too, which comes out at −5.37 eV, so neither is given as a value.", "The remaining notes are on the crystal's structure and ground state.", "Without a U, the gap in r²SCAN of a compound with moments on an open d shell can be several times too narrow."]}, "run_times": {"this_property": ["Our DFT code, r²SCAN single point with density of states (32 atoms, 3×3×3 k-mesh, 7×7×7 k-mesh for the density of states, spin-polarised): 22 min on 16 vCPUs (Intel Xeon)."]}}